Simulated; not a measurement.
{"formula": "K6BaO4", "space_group": "P6_3mc", "property": "effective masses", "method": {"name": "r²SCAN without spin–orbit coupling or phonons, as the bare bands' conductivity masses, averaged over each edge's carriers at 300 K", "program": "The DFT code and BoltzTraP2 26.3.1", "known_error": "We have no test on bands as narrow as its holes', whose masses depend strongly on the functional, and whose real carriers often hop as small polarons, while in our tests the electrons' masses of 12 semiconductors were 8% off HSE06's."}, "notes": ["A carrier's mass is the harmonic mean over directions.", "The distance to the next band is the least at one k-point, among the states within 0.1 eV of the edge.", "Values are capped at 50 mₑ. A heavier mass is only rough, and the interpolation's noise can make it far too light.", "The remaining notes are on the crystal's structure and ground state.", "The gap in r²SCAN is typically 20 to 30% too narrow, by our tests."], "structure": {"cell": {"a": 9.074, "c": 6.768}, "sites": [["K", "6c", 0.1358, 0.8642, 0], ["K", "6c", 0.461, 0.539, 0.3282], ["Ba", "2b", "1/3", "2/3", 0.7287], ["O", "2b", "1/3", "2/3", 0.0926], ["O", "6c", 0.1833, 0.8167, 0.6028]], "relaxed_in": "r²SCAN", "starting_structure": "a guess, made by putting other elements into another crystal's structure, and relaxing or resizing it with learned potentials"}, "values": {"electron_mass_mₑ": 0.55, "electron_masses_by_direction_mₑ": {"in the ab plane": 0.57, "along c": 0.51}, "electron_density_of_states_mass_mₑ": 0.54, "effective_density_of_conduction_states_at_300_K_per_cm3": 9.9e+18, "conduction_bottom_at": "Γ", "distance_to_the_next_conduction_band_eV": 1.79, "hole_mass_mₑ": 12, "hole_masses_by_direction_mₑ": {"in the ab plane": 8.5, "along c": "over 50"}, "hole_density_of_states_mass_mₑ": 23, "effective_density_of_valence_states_at_300_K_per_cm3": 2.8e+21, "valence_top_at": "H", "distance_to_the_next_valence_band_eV": 0.0}, "ground_state": {"method": "r²SCAN", "program": "dft", "energy_above_hull_meV_per_atom": 32, "magnetic_order": "none"}, "notes_on_the_results": {"notes": ["Holes, whose edge lies at H: 8.52 mₑ in the ab plane and 150 along c, with a harmonic mean of 12.4. Their density-of-states mass, with all bands and valleys, is 22.9 mₑ. Two bands meet at the edge, to within 5 meV.", "The remaining notes are on the crystal's structure and ground state.", "Another structure of this formula, one built by analogy in space group P4_2/nmc, lies 32 meV per atom below the crystal."]}, "run_times": {"this_property": ["r²SCAN single point with band energies, 5 runs (22 atoms, 36 k-points): from 9 s (bands at 20 k-points) to 94 s (bands at 320 k-points) on 16 vCPUs, summing to 3.7 min.", "r²SCAN single point with band energies (22 atoms, 36 k-points, bands at 1 k-point): 25 s on 4 vCPUs (Intel Xeon).", "BoltzTraP2, band interpolation and Boltzmann transport (22 atoms, 12 bands, 130 irreducible k-points): 7 s on 4 vCPUs (AMD EPYC).", "Together these used 61 vCPU-minutes."]}}